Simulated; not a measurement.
{"formula": "SrEuCmNbO6", "space_group": "P-1", "property": "Bader charges", "method": {"name": "r²SCAN, with Bader's analysis of the density", "program": "our DFT code", "known_error": "In our tests on over 100 crystals, our DFT code's and VASP's mean charges of an element differed by 0.01 e in the median, and by about 0.3 e at most, in perchlorates, where our DFT code's match a calculation with all the electrons."}, "notes": ["A Bader charge is not an oxidation state: in a salt it's usually smaller, and in an alloy it also counts how the atoms share the space.", "Our own script averages the atoms' charges, and gives any maximum of the density on a bond between two like atoms of a non-metal or metalloid to those atoms.", "The values leave out spin–orbit coupling.", "The remaining notes are on the crystal's structure and ground state.", "One compound that might be among its lowest competing phases, Eu₅Cm₁₁O₂₄ (structure by analogy, space group P1, with 40 atoms in its primitive cell), went uncalculated, so the energy above the hull may be too low.", "Nearly all the compounds of Cm from which the hull is built are copies of like elements' compounds, so a missing competing phase is likelier than usual.", "r²SCAN can make the volume of a compound of divalent Eu 5% too small.", "r²SCAN puts europium's filled 4f states too high, so the real gap may be much wider than r²SCAN's.", "r²SCAN can choose the wrong magnetic order, or give one to a crystal that really has none."], "caution": "The crystal's structure or ground state is in some doubt; see the notes after the results.", "structure": {"cell": {"a": 5.827, "b": 5.983, "c": 8.314, "alpha": 90.2, "beta": 90.37, "gamma": 89.98}, "sites": [["Sr", "2i", 0.0114, 0.5471, 0.7512], ["Eu", "2i", 0.484, 0.0505, 0.7502], ["Cm", "1a", 0, 0, 0], ["Cm", "1h", 0.5, 0.5, 0.5], ["Nb", "1b", 0, 0, 0.5], ["Nb", "1e", 0.5, 0.5, 0], ["O", "2i", 0.1044, 0.0318, 0.2707], ["O", "2i", 0.1841, 0.2741, 0.5565], ["O", "2i", 0.2228, 0.313, 0.9523], ["O", "2i", 0.2752, 0.8123, 0.5528], ["O", "2i", 0.3195, 0.778, 0.9427], ["O", "2i", 0.4042, 0.5391, 0.2298]], "relaxed_in": "r²SCAN", "starting_structure": "a guess, made by putting other elements into another crystal's structure, with its cell estimated from like compounds, by learned potentials and a fit to DFT's volumes"}, "values": {"mean_charges_e": {"Sr": 1.61, "Eu": 1.65, "Cm": 2.05, "Nb": 2.82, "O": -1.36}, "mean_basin_volumes_Å3": {"Sr": 16.5, "Eu": 17.8, "Cm": 16.8, "Nb": 9.1, "O": 14.1}}, "ground_state": {"method": "r²SCAN", "program": "our DFT code", "energy_above_hull_meV_per_atom": 10, "magnetic_order": "ferrimagnetic", "kind_of_order_is_decided_in_this_method": false}, "notes_on_the_results": {"notes": ["The remaining notes are on the crystal's structure and ground state.", "The magnetic order is undecided, since the lowest states are too close to rank with confidence."]}, "run_times": {"this_property": ["Our DFT code, r²SCAN single point with Bader charges, 2 runs (20 atoms, 64 k-points, spin-polarised): 4.2 to 20 min each on 16 vCPUs (Intel Xeon)."]}}